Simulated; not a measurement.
{"material": "P6₃/mmc Mg(10-10) on I4₁/amd TiO₂(101)", "family": "metals on semiconductors and insulators", "design": {"substrate": "TiO2 I4_1/amd", "film": "Mg", "fit": 1}, "method": "One abrupt interface between two stoichiometric slabs in vacuum, at 0 K, with the film strained to the substrate. Each crystal was relaxed beforehand in r²SCAN+rVV10 in VASP. The learned potential PET-MAD ranked its faces and endings, and with D3 chose the arrangement, and but for a ferromagnet set the film's thinning and inner displacements and each slab's far face, which DFT holds as they are. r²SCAN+rVV10 in our DFT code (PAW, 480 eV, dipole correction) relaxed up to 6 Å on each side of the interface, and the same atoms of each slab alone, for up to three pairs of endings. The values are those of the pair with the highest work of separation less what its two cuts cost in the potential. Band edges are those of the unstrained bulk crystals in HSE06, plus any spin–orbit shift from r²SCAN in VASP, lined up by the atoms' potentials in each slab's middle, and followed to the interface along any field there.", "check_against_measurements": {"summary": "The barriers were compared with published measurements on 249 pairs, whatever face was measured and with a pair's two barriers related by its measured gap, and were 0.45 eV off for electrons and 0.53 for holes (root mean square), with the largest misses on wide gaps. Their differences between two substrates under one metal beat predicting none, though for electrons only narrowly without the gaps of over 5 eV, but those between two metals on one substrate didn't: they were 0.44 eV off against 0.38, though 70% of those measured at 0.2 eV or more had the right sign. The works were compared with those of 62 pairs, mostly from liquid drops on ceramics or glass and then raised by 28% (the median by which the solid metals' calculated surface energies exceed their liquids' measured surface tensions), and were 0.76 J/m² too high on average, most of all on nitrides, SiC and diamond, and their differences were worse than predicting none (1.04 against 0.54 J/m²). The dipole is unchecked. Where two metals' barriers were calculated to differ by 0.65 eV or more, the measured difference was typically a third of that, so a ranking of metals is the calculation's, and may not hold in real contacts. The 25 electron barriers that were calculated at 0.6 eV or less, with 1.5 eV or more for holes, were 0.5 eV too low on average. About a fifth of the library was added after this comparison: most of its magnets, ordered alloys and semimetals, every crystal of over 24 atoms, and those with Pr, Nd or a noble gas. Eleven electron barriers with those metals, seven of them Cr's, were then 0.77 eV off, or 0.43 without Cr on BN, which was 2.2 eV too low. Three more were stopped unfinished.", "properties": {"electron barrier": {"bar": "missed, with an error in a change of substrate of 0.63 eV, against a bar of 0.40 and 1.31 for predicting no change", "least_change_taken_as_resolved": "0.65 eV"}, "hole barrier": {"bar": "missed, with an error in a change of substrate of 0.80 eV, against a bar of 0.40 and 1.71 for predicting no change", "least_change_taken_as_resolved": "0.8 eV"}}, "failed": {"a barrier's change between two metals on one substrate": "an error of 0.44 eV, against a bar of 0.40 and 0.38 for predicting no change", "work of separation": "an error in a change of 1.04 J/m², against a bar of 0.45 and 0.54 for predicting no change"}}, "warnings": ["Nothing tests whether the two crystals would react, or whether this interface could be grown. Other faces, endings or oxygen contents can give very different values."], "caution": "Some of these results are doubtful; see the notes after them.", "substrate": {"formula": "TiO2", "space_group": "I4_1/amd", "lattice_lengths_A": [3.785, 3.785, 9.516], "face": "(101)", "cells_in_the_ending": 1, "outer_planes_before_relaxing": "O, TiO at 0.8 Å, TiO at 1.5 Å, O at 2.3 Å", "hse06_gap_eV": 3.59, "spin_orbit_coupling_included": false, "bare_ionisation_energy_eV": 8.53, "bare_electron_affinity_eV": 4.94}, "film": {"formula": "Mg", "space_group": "P6_3/mmc", "lattice_lengths_A": [3.142, 3.142, 5.236], "face": "(10-10)", "cells_in_the_ending": 1, "outer_planes_before_relaxing": "Mg, Mg at 0.9 Å, Mg at 2.7 Å", "bare_work_function_eV": 3.67}, "fit": "6 cells of Mg(10-10) on 5 of TiO₂(101), with [0001] along [10-1], in 96.9 Å² and 240 atoms; the film is strained by +0.4% and −2.2% in the plane and +0.5% along its normal", "values": {"electron_barrier_eV": 0.03, "hole_barrier_eV": 3.57, "work_of_separation_J_per_m2": 1.42, "shortest_distance_across_A": 1.94, "interface_dipole_eV": -1.3}, "standard_errors": {"electron_barrier_eV": 0.2, "hole_barrier_eV": 0.2}, "definitions": {"electron_barrier_eV": "The substrate's conduction edge less the Fermi level.", "hole_barrier_eV": "The Fermi level less the substrate's valence edge.", "work_of_separation_J_per_m2": "The energy to part the interface into two relaxed slabs, with the film still strained.", "shortest_distance_across_A": "The shortest distance between an atom of the substrate and one of the film.", "interface_dipole_eV": "How far joining raises the film's levels against the substrate's, from where a common vacuum level puts them.", "standard_errors": "Rough allowances for tied endings, a field in a slab or charge in r²SCAN's bands. They aren't statistical, and leave out the method's own error."}, "search": ["the learned potential PET-MAD, with D3's dispersion, relaxed 32 placings, and has a work of separation of 1.49 J/m² for this one", "TiO₂ ends, before relaxing and in one cell of its face, in O, TiO at 0.8 Å, TiO at 1.5 Å, O at 2.3 Å", "Mg ends, before relaxing and in one cell of its face, in Mg, Mg at 0.9 Å, Mg at 2.7 Å"], "other_endings": [], "bonding": "shortest distance across 1.94 Å (Mg–O, the film's atom first); contacts within 1.17 times their covalent radii and 0.7 Å of both atoms' shortest: Mg–O 14.4 per nm² at 1.94–2.16 Å", "structure": {"cell_A": [[0.0, 10.242, 0.0], [-9.463, -5.121, 0.0], [0.0, 0.0, 46.08]], "symbols": "O Ti O O Ti O O Ti O O Ti O O Ti O O Ti O O Ti O O Ti O O Ti O O Ti O O Ti O O Ti O O Ti O O Ti O O Ti O O Ti O O Ti O O Ti O O Ti O O Ti O O Ti O O Ti O O Ti O O Ti O O Ti O O Ti O O Ti O O Ti O O Ti O O Ti O O Ti O O Ti O O Ti O O Ti O O Ti O O Ti O O Ti O O Ti O O Ti O O Ti O O Ti O O Ti O O Ti O O Ti O O Ti O O Ti O O Ti O O Ti O O Ti O O Ti O O Ti O O Ti O O Ti O O Ti O O Ti O O Ti O O Ti O O Ti O O Ti O O Ti O Mg Mg Mg Mg Mg Mg Mg Mg Mg Mg Mg Mg Mg Mg Mg Mg Mg Mg Mg Mg Mg Mg Mg Mg Mg Mg Mg Mg Mg Mg Mg Mg Mg Mg Mg Mg Mg Mg Mg Mg Mg Mg Mg Mg Mg Mg Mg Mg Mg Mg Mg Mg Mg Mg Mg Mg Mg Mg Mg Mg", "substrate_atoms": 180, "positions_from_the_learned_potential_A": [[-7.57, 0.95, 6.5], [-7.57, 2.56, 7.36], [-5.68, 3.06, 7.14], [-7.57, 4.52, 7.91], [-5.69, 4.89, 7.93], [-7.57, 1.63, 8.87], [-5.68, 4.5, 9.97], [-7.57, 1.14, 10.76], [-5.68, 1.54, 10.89], [-7.57, 3.02, 11.44], [-5.68, 3.39, 11.59], [-7.57, 0.11, 12.32], [-5.68, 3.05, 13.49], [-5.68, 4.9, 14.23], [-5.68, 0.14, 14.37], [-7.57, 1.62, 14.96], [-5.68, 1.99, 15.11], [-5.68, 3.83, 15.84], [-5.68, 1.65, 17.01], [-5.68, 3.5, 17.75], [-7.57, 3.86, 17.89], [-7.57, 0.22, 18.48], [-5.68, 0.59, 18.62], [-5.68, 2.43, 19.36], [-5.68, 0.25, 20.53], [-5.68, 2.1, 21.26], [-7.57, 2.43, 21.48], [-5.68, 3.94, 21.99], [-7.57, 4.3, 22.11], [-5.66, 0.98, 22.88], [-7.47, 3.95, 24.12], [-5.68, 0.47, 24.75], [-7.61, 0.89, 24.88], [-5.7, 2.2, 25.87], [-7.57, 2.76, 25.49], [-7.53, 4.1, 26.91], [-3.79, 0.95, 6.5], [-3.79, 2.56, 7.36], [-1.89, 3.06, 7.14], [-3.79, 4.52, 7.91], [-1.9, 4.89, 7.93], [-3.79, 1.63, 8.87], [-1.89, 4.5, 9.97], [-3.78, 1.14, 10.76], [-1.89, 1.54, 10.89], [-3.79, 3.02, 11.44], [-1.89, 3.39, 11.59], [-3.79, 0.11, 12.32], [-1.89, 3.05, 13.49], [-1.89, 4.9, 14.23], [-1.89, 0.14, 14.37], [-3.79, 1.62, 14.96], [-1.89, 1.99, 15.11], [-1.89, 3.83, 15.84], [-1.89, 1.65, 17.01], [-1.89, 3.5, 17.75], [-3.79, 3.86, 17.89], [-3.79, 0.22, 18.48], [-1.89, 0.59, 18.62], [-1.89, 2.43, 19.36], [-1.89, 0.25, 20.53], [-1.89, 2.1, 21.26], [-3.78, 2.43, 21.46], [-1.91, 3.92, 22.04], [-3.79, 4.28, 22.08], [-1.79, 1.0, 22.91], [-3.88, 3.91, 24.12], [-1.85, 0.6, 24.75], [-3.76, 0.85, 24.93], [-1.89, 2.42, 25.6], [-3.8, 2.7, 25.53], [-3.84, 4.09, 26.92], [-5.68, 6.07, 6.5], [-5.68, -2.56, 7.36], [-3.79, 8.18, 7.14], [-5.68, -0.61, 7.91], [-3.79, -0.23, 7.93], [-5.68, 6.75, 8.87], [-3.79, -0.62, 9.97], [-5.67, 6.26, 10.76], [-3.79, 6.66, 10.89], [-5.68, -2.1, 11.44], [-3.79, -1.74, 11.59], [-5.68, 5.23, 12.32], [-3.79, 8.17, 13.49], [-3.79, -0.22, 14.23], [-3.79, 5.26, 14.37], [-5.68, 6.74, 14.96], [-3.79, 7.11, 15.11], [-3.79, -1.29, 15.84], [-3.79, 6.77, 17.01], [-3.79, -1.62, 17.75], [-5.68, -1.26, 17.89], [-5.68, 5.34, 18.48], [-3.79, 5.71, 18.62], [-3.79, 7.55, 19.36], [-3.79, 5.38, 20.53], [-3.79, 7.22, 21.26], [-5.67, -2.69, 21.41], [-3.78, -1.19, 21.99], [-5.68, -0.81, 22.07], [-3.83, 6.15, 22.92], [-5.74, -1.33, 23.98], [-3.84, 5.81, 24.68], [-5.65, 5.86, 25.41], [-3.79, 7.58, 25.62], [-5.69, -2.31, 25.59], [-5.73, -0.57, 26.37], [-0.0, 0.95, 6.5], [-0.0, 2.56, 7.36], [-7.57, -2.06, 7.14], [-0.0, 4.52, 7.91], [-7.58, -0.23, 7.93], [-0.0, 1.63, 8.87], [-7.57, -0.62, 9.97], [-9.46, -3.98, 10.76], [-7.57, -3.58, 10.89], [-0.0, 3.02, 11.44], [-7.57, -1.74, 11.59], [-0.0, 0.11, 12.32], [-7.57, -2.07, 13.49], [-7.57, -0.22, 14.23], [-7.57, 5.26, 14.37], [-0.0, 1.62, 14.96], [-7.57, -3.13, 15.11], [-7.57, -1.29, 15.84], [-7.57, -3.47, 17.01], [-7.57, -1.62, 17.75], [0.0, 3.86, 17.89], [-0.0, 0.22, 18.48], [-7.57, 5.71, 18.62], [-7.57, -2.69, 19.36], [-7.57, 5.38, 20.53], [-7.57, -3.02, 21.26], [-0.0, 2.44, 21.41], [-7.58, -1.17, 21.95], [-9.46, -0.82, 22.08], [-7.54, -4.06, 22.93], [-9.37, -1.3, 24.04], [-7.5, 5.93, 24.73], [-9.37, -4.31, 25.28], [-7.54, -2.75, 26.08], [-9.43, -2.32, 25.61], [-0.16, 4.6, 26.44], [-1.9, 6.07, 6.5], [-1.9, 7.68, 7.36], [-0.0, 8.18, 7.14], [-1.9, -0.61, 7.91], [-0.01, 10.01, 7.93], [-1.89, 6.75, 8.87], [-0.0, 9.62, 9.97], [-1.89, 6.26, 10.76], [-9.46, 1.54, 10.89], [-1.89, 8.14, 11.44], [0.0, 8.51, 11.59], [-1.89, 5.23, 12.32], [0.0, 8.17, 13.49], [0.0, 10.02, 14.23], [0.0, 5.26, 14.37], [-1.89, 6.74, 14.96], [0.0, 7.11, 15.11], [0.0, 8.95, 15.84], [0.0, 6.77, 17.01], [0.0, 8.62, 17.75], [-1.89, 8.99, 17.89], [-1.89, 5.34, 18.48], [0.0, 5.71, 18.62], [0.0, 7.55, 19.36], [0.0, 5.38, 20.53], [0.0, 7.22, 21.26], [-1.89, 7.57, 21.42], [-9.44, 3.93, 22.02], [-1.89, -0.82, 22.08], [-0.14, 6.09, 22.91], [-1.89, 8.98, 24.02], [-0.01, 5.68, 24.76], [-2.0, 5.93, 25.25], [-0.01, 7.52, 25.57], [-1.92, 7.97, 25.57], [-1.74, -0.56, 26.45], [-4.15, 2.55, 39.58], [-2.57, -0.01, 38.78], [-2.57, 2.55, 36.87], [-0.99, -0.0, 36.01], [-4.15, 2.56, 34.15], [-2.57, -0.0, 33.24], [-2.55, 2.51, 31.42], [-0.91, -0.1, 30.46], [-3.79, 2.92, 28.65], [-2.75, 0.13, 27.97], [-4.15, 7.68, 39.58], [-2.57, 5.11, 38.78], [-2.57, 7.68, 36.87], [-0.99, 5.12, 36.01], [-4.15, 7.68, 34.15], [-2.57, 5.12, 33.24], [-2.62, 7.68, 31.48], [-1.08, 5.02, 30.46], [-4.31, 7.62, 28.65], [-2.07, 5.02, 27.12], [-7.31, 2.55, 39.58], [-5.73, -0.01, 38.78], [-5.73, 2.55, 36.87], [-4.15, -0.0, 36.01], [-7.3, 2.56, 34.15], [-5.72, -0.0, 33.24], [-5.74, 2.6, 31.24], [-4.17, -0.01, 30.5], [-7.62, 2.95, 28.66], [-5.73, 0.79, 27.74], [-7.31, -2.57, 39.58], [-5.73, 5.11, 38.78], [-5.73, -2.57, 36.87], [-4.15, 5.12, 36.01], [-7.3, -2.56, 34.15], [-5.72, 5.12, 33.24], [-5.74, -2.54, 31.43], [-4.16, 5.19, 30.57], [-7.32, -2.6, 28.21], [-5.68, 4.94, 27.24], [-1.0, 7.68, 39.58], [-8.88, -0.01, 38.78], [-8.88, 2.55, 36.87], [-7.3, -0.0, 36.01], [-0.99, 7.68, 34.15], [-8.88, -0.0, 33.24], [-8.9, 2.5, 31.4], [-7.26, -0.06, 30.46], [-1.29, 7.58, 28.84], [-8.75, 0.25, 28.0], [-1.0, 2.55, 39.58], [-8.88, 5.11, 38.78], [-8.88, -2.57, 36.87], [-7.3, 5.12, 36.01], [-0.99, 2.56, 34.15], [-8.88, 5.12, 33.24], [-8.84, -2.56, 31.48], [-7.27, 5.27, 30.47], [-0.76, 2.43, 28.85], [-9.33, 5.0, 27.14]], "relaxed_positions_A": [[-7.57, 0.95, 6.5], [-7.57, 2.56, 7.36], [-5.68, 3.06, 7.14], [-7.57, 4.52, 7.91], [-5.69, 4.89, 7.93], [-7.57, 1.63, 8.87], [-5.68, 4.5, 9.97], [-7.57, 1.14, 10.76], [-5.68, 1.54, 10.89], [-7.57, 3.02, 11.44], [-5.68, 3.39, 11.59], [-7.57, 0.11, 12.32], [-5.68, 3.05, 13.49], [-5.68, 4.9, 14.23], [-5.68, 0.14, 14.37], [-7.57, 1.62, 14.96], [-5.68, 1.99, 15.11], [-5.68, 3.83, 15.84], [-5.68, 1.65, 17.01], [-5.68, 3.5, 17.75], [-7.57, 3.86, 17.89], [-7.57, 0.22, 18.48], [-5.68, 0.59, 18.62], [-5.68, 2.43, 19.36], [-5.68, 0.25, 20.53], [-5.68, 2.1, 21.26], [-7.57, 2.44, 21.48], [-5.68, 3.93, 22.04], [-7.57, 4.27, 22.07], [-5.68, 0.96, 22.9], [-7.57, 3.94, 24.11], [-5.68, 0.52, 24.77], [-7.6, 0.81, 25.0], [-5.68, 2.33, 25.57], [-7.59, 2.71, 25.43], [-7.52, 3.94, 26.94], [-3.79, 0.95, 6.5], [-3.79, 2.56, 7.36], [-1.89, 3.06, 7.14], [-3.79, 4.52, 7.91], [-1.9, 4.89, 7.93], [-3.79, 1.63, 8.87], [-1.89, 4.5, 9.97], [-3.78, 1.14, 10.76], [-1.89, 1.54, 10.89], [-3.79, 3.02, 11.44], [-1.89, 3.39, 11.59], [-3.79, 0.11, 12.32], [-1.89, 3.05, 13.49], [-1.89, 4.9, 14.23], [-1.89, 0.14, 14.37], [-3.79, 1.62, 14.96], [-1.89, 1.99, 15.11], [-1.89, 3.83, 15.84], [-1.89, 1.65, 17.01], [-1.89, 3.5, 17.75], [-3.79, 3.86, 17.89], [-3.79, 0.22, 18.48], [-1.89, 0.59, 18.62], [-1.89, 2.43, 19.36], [-1.89, 0.25, 20.53], [-1.89, 2.1, 21.26], [-3.79, 2.43, 21.48], [-1.9, 3.93, 22.02], [-3.79, 4.27, 22.07], [-1.81, 0.98, 22.94], [-3.79, 3.94, 24.11], [-1.87, 0.56, 24.78], [-3.76, 0.81, 24.99], [-1.88, 2.37, 25.65], [-3.78, 2.71, 25.43], [-3.85, 3.92, 26.95], [-5.68, 6.07, 6.5], [-5.68, -2.56, 7.36], [-3.79, 8.18, 7.14], [-5.68, -0.61, 7.91], [-3.79, -0.23, 7.93], [-5.68, 6.75, 8.87], [-3.79, -0.62, 9.97], [-5.67, 6.26, 10.76], [-3.79, 6.66, 10.89], [-5.68, -2.1, 11.44], [-3.79, -1.74, 11.59], [-5.68, 5.23, 12.32], [-3.79, 8.17, 13.49], [-3.79, -0.22, 14.23], [-3.79, 5.26, 14.37], [-5.68, 6.74, 14.96], [-3.79, 7.11, 15.11], [-3.79, -1.29, 15.84], [-3.79, 6.77, 17.01], [-3.79, -1.62, 17.75], [-5.68, -1.26, 17.89], [-5.68, 5.34, 18.48], [-3.79, 5.71, 18.62], [-3.79, 7.55, 19.36], [-3.79, 5.38, 20.53], [-3.79, 7.22, 21.26], [-5.68, -2.69, 21.41], [-3.79, -1.19, 21.99], [-5.68, -0.83, 22.08], [-3.83, 6.17, 22.92], [-5.68, -1.33, 24.02], [-3.84, 5.86, 24.69], [-5.68, 5.83, 25.39], [-3.82, 7.53, 25.78], [-5.68, -2.25, 25.64], [-5.67, -0.57, 26.41], [-0.0, 0.95, 6.5], [-0.0, 2.56, 7.36], [-7.57, -2.06, 7.14], [-0.0, 4.52, 7.91], [-7.58, -0.23, 7.93], [-0.0, 1.63, 8.87], [-7.57, -0.62, 9.97], [-9.46, -3.98, 10.76], [-7.57, -3.58, 10.89], [0.0, 3.02, 11.44], [-7.57, -1.74, 11.59], [0.0, 0.11, 12.32], [-7.57, -2.07, 13.49], [-7.57, -0.22, 14.23], [-7.57, 5.26, 14.37], [0.0, 1.62, 14.96], [-7.57, -3.13, 15.11], [-7.57, -1.29, 15.84], [-7.57, -3.47, 17.01], [-7.57, -1.62, 17.75], [0.0, 3.86, 17.89], [0.0, 0.22, 18.48], [-7.57, 5.71, 18.62], [-7.57, -2.69, 19.36], [-7.57, 5.38, 20.53], [-7.57, -3.02, 21.26], [0.0, 2.43, 21.43], [-7.57, -1.19, 21.99], [-9.47, -0.83, 22.08], [-7.53, -4.07, 22.93], [-9.45, -1.31, 24.03], [-7.53, 5.85, 24.69], [-9.37, -4.39, 25.3], [-7.54, -2.72, 25.8], [-9.42, -2.35, 25.54], [-0.12, 4.48, 26.47], [-1.9, 6.07, 6.5], [-1.9, 7.68, 7.36], [-0.0, 8.18, 7.14], [-1.9, -0.61, 7.91], [-0.01, 10.01, 7.93], [-1.89, 6.75, 8.87], [-0.0, 9.62, 9.97], [-1.89, 6.26, 10.76], [-9.46, 1.54, 10.89], [-1.89, 8.14, 11.44], [0.0, 8.51, 11.59], [-1.89, 5.23, 12.32], [0.0, 8.17, 13.49], [0.0, 10.02, 14.23], [0.0, 5.26, 14.37], [-1.89, 6.74, 14.96], [0.0, 7.11, 15.11], [0.0, 8.95, 15.84], [0.0, 6.77, 17.01], [0.0, 8.62, 17.75], [-1.89, 8.99, 17.89], [-1.89, 5.34, 18.48], [0.0, 5.71, 18.62], [0.0, 7.55, 19.36], [0.0, 5.38, 20.53], [0.0, 7.22, 21.26], [-1.89, 7.56, 21.43], [-9.46, 3.93, 22.01], [-1.89, -0.83, 22.08], [-0.09, 6.1, 22.94], [-1.91, 8.93, 24.02], [-0.03, 5.67, 24.78], [-1.99, 5.85, 25.3], [-0.02, 7.49, 25.65], [-1.93, 7.88, 25.51], [-1.79, -0.64, 26.46], [-4.15, 2.21, 39.88], [-2.57, -0.35, 39.09], [-2.57, 2.21, 37.18], [-0.99, -0.35, 36.31], [-4.14, 2.21, 34.46], [-2.56, -0.35, 33.55], [-2.56, 2.2, 31.64], [-0.9, -0.38, 30.66], [-3.92, 2.67, 28.7], [-2.71, -0.21, 28.12], [-4.15, 7.33, 39.88], [-2.57, 4.77, 39.09], [-2.57, 7.33, 37.18], [-0.99, 4.77, 36.31], [-4.14, 7.33, 34.46], [-2.56, 4.77, 33.55], [-2.57, 7.35, 31.72], [-1.09, 4.74, 30.64], [-4.22, 7.34, 28.86], [-2.03, 4.8, 27.14], [-7.3, 2.21, 39.88], [-5.72, -0.35, 39.09], [-5.72, 2.21, 37.18], [-4.14, -0.35, 36.31], [-7.3, 2.21, 34.46], [-5.72, -0.35, 33.55], [-5.72, 2.24, 31.49], [-4.12, -0.36, 30.79], [-7.47, 2.69, 28.7], [-5.71, 0.07, 28.24], [-7.3, -2.91, 39.88], [-5.72, 4.77, 39.09], [-5.72, -2.91, 37.18], [-4.14, 4.77, 36.31], [-7.3, -2.91, 34.46], [-5.72, 4.77, 33.55], [-5.72, -2.87, 31.73], [-4.19, 4.87, 30.78], [-7.24, -2.9, 28.79], [-5.68, 4.84, 27.22], [-0.99, 7.33, 39.88], [-8.88, -0.35, 39.09], [-8.88, 2.21, 37.18], [-7.3, -0.35, 36.31], [-0.99, 7.33, 34.46], [-8.87, -0.35, 33.55], [-8.87, 2.2, 31.62], [-7.31, -0.37, 30.78], [-1.15, 7.3, 29.0], [-8.71, -0.14, 28.14], [-0.99, 2.21, 39.88], [-8.88, 4.77, 39.09], [-8.88, -2.91, 37.18], [-7.3, 4.77, 36.31], [-0.99, 2.21, 34.46], [-8.87, 4.77, 33.55], [-8.87, -2.9, 31.73], [-7.26, 4.9, 30.76], [-0.8, 2.16, 28.99], [-9.35, 4.81, 27.14]], "largest_force_eV_per_A": 0.072}, "notes_on_the_results": {"known_limit": "The crystals have begun to react or mix, which the values include, where atoms have lost at least half of their shortest bonds to their own crystal and are bonded to the other: 2 O of TiO₂ (from Ti to Mg). Against measurements of liquid metals on crystals with a gap, this method's works of separation did worse than predicting no change. They are those of ideal, clean faces, and can be many times the measured ones, above all on diamond, SiC and nitrides. Our DFT code often warns that a k-mesh, which is shifted off Γ, lacks the crystal's symmetry. For 107 bulk crystals with that warning, the HSE06 gaps were within 0.1 eV of VASP's. Its effect on the slabs is untested.", "warnings": ["The Fermi level has reached r²SCAN's own conduction band, whose carriers hold it back, so the barriers are less sure. The edges are read just behind the relaxed atoms."]}, "run_times": ["structure search with the learned potential PET-MAD and D3 (240 atoms): 346 s on 16 vCPUs (Intel Xeon).", "r²SCAN+rVV10 potentials and edges of a bulk crystal in our DFT code (6 atoms): 7 s on 16 vCPUs (Intel Xeon).", "HSE06 band edges of a bulk crystal in our DFT code (6 atoms): 8 s on 16 vCPUs (AMD EPYC).", "r²SCAN+rVV10 relaxation of a slab in our DFT code, 3 runs (60 to 240 atoms): 37 to 2,395 s each on 16 vCPUs (AMD EPYC, Intel Xeon).", "r²SCAN+rVV10 single point of a slab in our DFT code (240 atoms): 292 s on 60 vCPUs (AMD EPYC).", "r²SCAN+rVV10 single point of a slab in our DFT code, 2 runs (60 to 180 atoms): 138 to 145 s each on 16 vCPUs (Intel Xeon)."]}